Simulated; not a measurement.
{"subject": "Diffusion of W in place of Al, with one Al vacancy, along the Σ5 (310)[001] symmetric tilt boundary of RhAl (CsCl type)", "series": ["Vacancies, alone or with a guest, diffusing along the Σ5 (310)[001] symmetric tilt boundary of RhAl (CsCl type), in which the moving element changes", "Diffusion of W in place of Al, with one Al vacancy, along grain boundaries of RhAl (CsCl type), in which the boundary changes"], "method": "Plane-wave PAW r²SCAN, at a cutoff of 450 eV, with no spin–orbit coupling, zero-point energy, tunnelling or entropy. The periodic cell has 156 sites and one defect, 8.9 Å from its images. Its size is fixed, as are the atoms at its second boundary, 12.7 Å away. The perfect crystal's cell has 128 sites, and meshes that are about as dense. A learned potential proposed the defect's forms and the hops between them, some of several atoms at once, within about 4.5 Å of the boundary. An optimiser of ours then relaxed on r²SCAN's forces the forms that might be lowest, and the forms and saddles of the lowest routes, aiming at 0.03 eV/Å, on 5 k-points and with a Gaussian smearing of 0.25 eV. Those runs had no spin. It passed by those of the host's hops that the potential, corrected by the case's DFT results, put about 0.3 eV or more under their route's top. Hops in which atoms pass from site to site in a ring round the cell, or that take an antisite about half its width from the rest of the defect, were left out. Each relaxed hop was traced from end to end, in steps that move no atom by more than about 1 Å, so a short one may have no points but its ends and its top. No frequencies were calculated. Each energy is a single point on 27 k-points, with a search for lower electronic states, extrapolated from a smearing of 0.15 eV. There the program solves a few k-points and interpolates to the rest, and the search's trials take a coarser mesh. The other methods are such single points on r²SCAN's deciding structures, on 27 k-points, scaled to their own volume of RhAl: PBEsol (360 eV, lengths × 0.9977) and RPBE (360 eV, lengths × 1.0142). Lengths, charges and moments are r²SCAN's. A route is a chain of hops that carries W on without end, at least partly along the named direction, and its migration barrier is its highest point over that defect's lowest form. A guest and its vacancy or extra atom travel together, within about half the cell's width, so routes on which they part are left out. Of the host's atoms only Al was sent from site to site, so forms and routes with antisites weren't sought, though any that turned up count. They could raise or lower the barrier. Each migration barrier counts from the lowest state in its own cell, so where the boundary binds the mover it can have a higher one than the crystal and still carry more.", "known_errors": "In random cases without a gap, a second search, twice as hard and on another potential, changed the easiest direction's value by 0.03 eV on average (2% of the mean value), and by over 0.1 eV in 4 of 32, and the other direction's by 0.02 eV on average (1% of the mean value), and by over 0.1 eV in 3 of 32. In tests, mostly of metals' grain boundaries, a new search in a cell of about twice the area changed the easiest direction's value by 0.15 eV on average (8% of the mean value), and by over 0.1 eV in 7 of 12, and the other direction's by 0.13 eV on average (6% of the mean value), and by over 0.1 eV in 3 of 11. One ordered boundary or interface at 0 K isn't a real one, which is more disordered and has many routes. ", "lab_check": "Too few measurements could be compared to pass or fail our migration barriers in conducting compounds. The mean error of r²SCAN was 1.56 eV for 3 loosely measured activation energies of guests in films of TiN (205% of their size, with all of ours too high). Such measurements disagree widely, and a film may have open gaps between its grains.", "clean_boundary": {"method": "r²SCAN", "crystal": "CsCl type", "sigma": 5, "disorientation_deg": 36.87, "energy_J_m2": 1.503, "excess_volume_A": 0.47, "work_of_separation_J_m2": 3.5, "roomiest_hole_radius_A": 2.24, "roomiest_hole_radius_in_the_bulk_A": 1.67, "repeat_in_coincidence_cells": 1, "found_by": "A search of 1,000 trials on interatomic potentials, ranked by the learned PET-MAD, varied the grains' slide, the boundary's number of atoms and its repeat, at the crystal's composition. r²SCAN relaxed the lowest candidates, and this is the lowest of those that ended soundly, or the simplest that ties with it."}, "doubts": ["Some of these results are doubtful; see the notes after them."], "in_the_perfect_crystal": [{"defect": "W in place of Al, with one Al vacancy", "searched": {"PET-MAD": {"starts": 20, "forms": 4, "paths": 4}, "r²SCAN": {"forms": 3, "paths": 1}}, "forms": [{"form": "A", "W": {"neighbours_A": {"Rh": [2.54, 2.54, 2.54, 2.54, 2.63, 2.63, 2.63, 2.63], "Al": [2.99, 3.0, 3.0, 3.0, 3.08]}, "next_atom_beyond_those_A": 4.14, "Voronoi_volume_A3": 13.7, "from_the_nearest_Al_site_A": 0.08, "Bader_charge_e": 1.02}, "emptiest_Al_site_before_it_was_emptied": {"neighbours_A": {"Rh": [2.58, 2.58, 2.58, 2.58, 2.58, 2.58, 2.58, 2.58], "Al": [2.98, 2.98, 2.98, 2.98, 2.98, 2.98]}, "next_atom_beyond_those_A": 4.21, "Voronoi_volume_A3": 13.2}, "nearest_atom_to_that_site_now_A": 2.58, "W_to_that_A": 2.9, "over_the_lowest_form_eV": {"r²SCAN": 0.0}}], "main_hops": [{"hop": 1, "between_forms": ["A", "A"], "atoms_that_move_A": [["W", 2.82]], "W_at_the_top": {"neighbours_A": {"Rh": [2.28, 2.38, 2.38, 2.53]}, "next_atom_beyond_those_A": 3.04, "Voronoi_volume_A3": 17.3, "Bader_charge_e": 0.98, "moment_muB": 0.62}, "top_over_its_two_ends_eV": {"r²SCAN": [3.74, 3.74]}, "top_over_the_lowest_form_eV": {"r²SCAN": 3.74}}], "lowest_route_in_any_direction": {"hops_in_a_repeat": 5, "repeat_A": 2.98, "highest_hop": 1, "migration_barrier_eV": {"r²SCAN": 3.74, "PBEsol": 3.69, "RPBE": 3.37}}}], "at_the_boundary": [{"defect": "W in place of Al, with one Al vacancy", "searched": {"PET-MAD": {"starts": 91, "forms": 73, "paths": 109}, "r²SCAN": {"forms": 15, "paths": 7}}, "forms": [{"form": "A", "W": {"height_A": 0.03, "neighbours_A": {"Rh": [2.62, 2.66, 2.68, 2.71, 2.82, 2.83, 2.83, 2.84], "Al": [2.84, 2.86, 2.95, 2.99, 3.27, 3.32]}, "next_atom_beyond_those_A": 4.06, "Voronoi_volume_A3": 15.6, "from_the_nearest_Al_site_A": 0.24}, "emptiest_Al_site_before_it_was_emptied": {"height_A": 1.3, "neighbours_A": {"Rh": [2.5, 2.5, 2.53, 2.53, 2.62, 2.62], "Al": [2.6, 2.84, 2.9, 2.98, 2.98, 3.13]}, "next_atom_beyond_those_A": 3.96, "Voronoi_volume_A3": 14.2}, "nearest_atom_to_that_site_now_A": 2.27, "W_to_that_A": 4.14, "over_the_lowest_form_eV": {"r²SCAN": 0.0}}, {"form": "B", "W": {"height_A": 0.06, "neighbours_A": {"Rh": [2.63, 2.63, 2.63, 2.64, 2.66, 2.66, 2.73, 2.73], "Al": [2.99, 2.99, 3.09, 3.13, 3.24]}, "next_atom_beyond_those_A": 4.18, "Voronoi_volume_A3": 15.2, "from_the_nearest_Al_site_A": 0.1}, "emptiest_Al_site_before_it_was_emptied": {"height_A": 1.3, "neighbours_A": {"Rh": [2.5, 2.5, 2.53, 2.53, 2.62, 2.62], "Al": [2.6, 2.84, 2.9, 2.98, 2.98, 3.13]}, "next_atom_beyond_those_A": 3.96, "Voronoi_volume_A3": 14.2}, "nearest_atom_to_that_site_now_A": 2.22, "W_to_that_A": 3.18, "over_the_lowest_form_eV": {"r²SCAN": 0.04}}, {"form": "C", "W": {"height_A": 1.15, "neighbours_A": {"Rh": [2.48, 2.53, 2.55, 2.62, 2.65, 2.7], "Al": [2.52, 2.96, 3.01, 3.04, 3.11]}, "next_atom_beyond_those_A": 3.58, "Voronoi_volume_A3": 15.1, "from_the_nearest_Al_site_A": 0.19}, "emptiest_Al_site_before_it_was_emptied": {"height_A": 1.3, "neighbours_A": {"Rh": [2.5, 2.5, 2.53, 2.53, 2.62, 2.62], "Al": [2.6, 2.84, 2.9, 2.98, 2.98, 3.13]}, "next_atom_beyond_those_A": 3.96, "Voronoi_volume_A3": 14.2}, "nearest_atom_to_that_site_now_A": 2.24, "W_to_that_A": 2.91, "over_the_lowest_form_eV": {"r²SCAN": 0.61}}, {"form": "D", "W": {"height_A": 1.97, "neighbours_A": {"Rh": [2.42, 2.42, 2.64, 2.64, 2.71, 2.71, 2.74, 2.74], "Al": [2.99, 2.99]}, "next_atom_beyond_those_A": 3.05, "Voronoi_volume_A3": 14.5, "from_the_nearest_Al_site_A": 0.12}, "emptiest_Al_site_before_it_was_emptied": {"height_A": 3.06, "neighbours_A": {"Rh": [2.47, 2.47, 2.59, 2.59, 2.6, 2.6, 2.61, 2.61], "Al": [2.95, 2.98, 2.98, 2.98, 3.01, 3.2]}, "next_atom_beyond_those_A": 4.18, "Voronoi_volume_A3": 13.2}, "nearest_atom_to_that_site_now_A": 2.41, "W_to_that_A": 2.89, "over_the_lowest_form_eV": {"r²SCAN": 1.05}}, {"form": "E", "W": {"height_A": 2.91, "neighbours_A": {"Rh": [2.41, 2.41, 2.58, 2.58, 2.64, 2.64, 2.72, 2.72]}, "next_atom_beyond_those_A": 3.01, "Voronoi_volume_A3": 13.8, "from_the_nearest_Al_site_A": 0.18}, "emptiest_Al_site_before_it_was_emptied": {"height_A": 1.94, "neighbours_A": {"Rh": [2.51, 2.51, 2.64, 2.64, 2.69, 2.69, 2.71, 2.71], "Al": [2.9, 2.98, 2.98, 3.01, 3.16]}, "next_atom_beyond_those_A": 3.88, "Voronoi_volume_A3": 14.4}, "nearest_atom_to_that_site_now_A": 2.51, "W_to_that_A": 2.85, "over_the_lowest_form_eV": {"r²SCAN": 1.19}}], "main_hops": [{"hop": 1, "between_forms": ["C", "C"], "atoms_that_move_A": [["W", 2.83]], "W_at_the_top": {"height_A": 0.83, "neighbours_A": {"Rh": [2.4, 2.42, 2.51], "Al": [2.56, 2.57]}, "next_atom_beyond_those_A": 3.18, "Voronoi_volume_A3": 17.6, "moment_muB": 0.62}, "top_over_its_two_ends_eV": {"r²SCAN": [1.22, 1.22]}, "top_over_the_lowest_form_eV": {"r²SCAN": 1.83}}, {"hop": 2, "between_forms": ["D", "E"], "atoms_that_move_A": [["W", 2.74]], "W_at_the_top": {"height_A": 2.17, "neighbours_A": {"Rh": [2.26, 2.29, 2.41, 2.68]}, "next_atom_beyond_those_A": 3.0, "Voronoi_volume_A3": 18.3}, "top_over_its_two_ends_eV": {"r²SCAN": [3.49, 3.36]}, "top_over_the_lowest_form_eV": {"r²SCAN": 4.54}}], "lowest_route_along_[001]": {"hops_in_a_repeat": 5, "repeat_A": {"[001]": 2.98, "[1-30]": 0.0}, "highest_hop": 1, "migration_barrier_eV": {"r²SCAN": 1.83, "PBEsol": 1.95, "RPBE": 1.71}}, "lowest_route_along_[1-30]": {"hops_in_a_repeat": 19, "repeat_A": {"[001]": 0.0, "[1-30]": 9.42}, "highest_hop": 2, "migration_barrier_eV": {"r²SCAN": 4.54, "PBEsol": 4.51, "RPBE": 4.03}}}], "result": {"in the perfect crystal": {"migration_barrier_eV": {"r²SCAN": 3.74, "PBEsol": 3.69, "RPBE": 3.37}}, "along [001]": {"migration_barrier_eV": {"r²SCAN": 1.83, "PBEsol": 1.95, "RPBE": 1.71}}, "along [1-30]": {"migration_barrier_eV": {"r²SCAN": 4.54, "PBEsol": 4.51, "RPBE": 4.03}}, "segregation_energy_eV_negative_if_bound": {"r²SCAN": -1.3, "PBEsol": -1.29, "RPBE": -1.09}, "easiest_top_over_the_lowest_state_in_the_perfect_crystal_eV": {"r²SCAN": 0.53, "PBEsol": 0.66, "RPBE": 0.62}, "easiest_direction_less_the_perfect_crystal_eV": {"r²SCAN": -1.91, "PBEsol": -1.74, "RPBE": -1.66}, "agreement": "The methods agree on the sign. In r²SCAN, PBEsol and RPBE the migration barrier is lower along the boundary. They span 0.25 eV, or 13% of the largest.", "with_the_segregation_energy_counted": {"about": "That difference plus the segregation energy is the change in the activation energy of the flux that this defect carries, while it's dilute and in equilibrium with the perfect crystal. A strongly bound one soon fills its sites, and then gains less. Another defect may carry more.", "easiest_direction_less_the_perfect_crystal_eV": {"r²SCAN": -3.21, "PBEsol": -3.04, "RPBE": -2.75}, "agreement": "The methods agree on the sign. In r²SCAN, PBEsol and RPBE that flux has a lower activation energy along the boundary. They span 0.46 eV, or 14% of the largest."}, "log10_rates": {"about": "The common logarithm of (kT/h) exp(−E/kT), per second, with that migration barrier as E. The prefactor is assumed, and entropies and correlation are left out, so it may be off by a few powers of ten. It's for a defect that is already there.", "at_100_C": {"easiest direction": {"r²SCAN": -11.8, "PBEsol": -13.4, "RPBE": -10.2, "spread": 3.2}, "perfect crystal": {"r²SCAN": -37.6, "PBEsol": -36.9, "RPBE": -32.6, "spread": 5.0}}, "at_400_C": {"easiest direction": {"r²SCAN": -0.6, "PBEsol": -1.5, "RPBE": 0.3, "spread": 1.8}, "perfect crystal": {"r²SCAN": -14.9, "PBEsol": -14.5, "RPBE": -12.1, "spread": 2.8}}}}, "structures": {"of": "W in place of Al, with one Al vacancy, at the boundary, relaxed in r²SCAN", "cell_A": [[8.9356, 0.0, 0.0], [0.0, 9.419, 0.0], [0.0, 0.0, 25.4271]], "boundary_at_z_A": 12.71, "symbols": "Rh Rh Rh Rh Rh Rh Rh Rh Rh Al Al Al Al Al Al Al Al Al Al Al Al Al Al Al Rh Rh Rh Rh Rh Rh Rh Rh Rh Rh Rh Rh Rh Rh Rh Rh Rh Rh Rh Rh Rh Rh Rh Rh Rh Rh Rh Rh Rh Rh Rh Rh Rh Rh Rh Rh Rh Rh Rh Rh Rh Rh Rh Rh Rh Rh Rh Rh Rh Rh Rh Rh Rh Rh Rh Rh Rh Rh Rh Rh Rh Rh Rh Rh Rh Rh Rh Rh Rh Al Al Al Al Al Al Al Al Al Al Al Al Al Al Al Al Al Al Al Al Al Al Al Al Al Al Al Al Al Al Al Al Al Al Al Al Al Al Al Al Al Al Al Al Al Al Al Al Al Al Al Al Al Al Al Al Al Al Al Al Al W", "lowest_form_A": [[0.0, 4.36, 0.0], [0.0, 1.32, 1.29], [0.0, 1.32, 24.13], [2.98, 4.36, 0.0], [2.98, 1.32, 1.29], [2.98, 1.32, 24.13], [5.96, 4.36, 0.0], [5.96, 1.32, 1.29], [5.96, 1.32, 24.13], [1.49, 8.92, 0.0], [1.49, 6.07, 1.3], [1.49, 3.24, 1.94], [1.49, 3.24, 23.49], [1.49, 6.07, 24.12], [4.47, 8.92, 0.0], [4.47, 6.07, 1.3], [4.47, 3.24, 1.94], [4.47, 3.24, 23.49], [4.47, 6.07, 24.12], [7.45, 8.92, 0.0], [7.45, 6.07, 1.3], [7.45, 3.24, 1.94], [7.45, 3.24, 23.49], [7.45, 6.07, 24.12], [0.0, 7.96, 2.08], [-0.0, 5.1, 3.07], [0.0, 2.35, 4.03], [0.0, 8.93, 4.97], [0.0, 6.1, 5.88], [0.0, 3.3, 6.87], [-0.01, 0.48, 7.77], [-0.0, 7.05, 8.71], [0.01, 4.28, 9.69], [-0.01, 1.42, 10.61], [0.02, 8.1, 11.42], [-0.01, 5.12, 12.71], [0.02, 8.13, 14.0], [-0.01, 1.43, 14.82], [0.01, 4.3, 15.74], [-0.0, 7.06, 16.72], [-0.01, 0.49, 17.66], [0.0, 3.31, 18.56], [-0.0, 6.11, 19.55], [0.0, 8.94, 20.46], [0.0, 2.36, 21.4], [-0.0, 5.11, 22.36], [-0.0, 7.96, 23.34], [2.98, 7.96, 2.08], [2.98, 5.1, 3.06], [2.98, 2.35, 4.03], [2.98, 8.93, 4.96], [2.98, 6.1, 5.88], [2.98, 3.3, 6.86], [2.99, 0.48, 7.76], [2.98, 7.06, 8.71], [2.99, 4.27, 9.69], [2.97, 1.36, 10.6], [2.96, 8.07, 11.43], [2.95, 5.22, 12.76], [2.96, 8.13, 14.0], [3.0, 1.44, 14.79], [2.99, 4.28, 15.71], [2.98, 7.07, 16.71], [2.99, 0.5, 17.66], [2.98, 3.31, 18.55], [2.98, 6.11, 19.55], [2.98, 8.94, 20.46], [2.98, 2.36, 21.39], [2.98, 5.11, 22.36], [2.98, 7.96, 23.34], [5.96, 7.96, 2.08], [5.96, 5.1, 3.06], [5.96, 2.35, 4.03], [5.96, 8.93, 4.96], [5.96, 6.1, 5.88], [5.95, 3.3, 6.86], [5.95, 0.48, 7.76], [5.95, 7.06, 8.7], [5.94, 4.29, 9.69], [5.97, 1.41, 10.67], [5.95, 8.04, 11.44], [5.99, 5.14, 12.75], [5.96, 8.09, 13.99], [5.94, 1.48, 14.72], [5.93, 4.3, 15.72], [5.96, 7.07, 16.72], [5.96, 0.49, 17.65], [5.96, 3.31, 18.56], [5.96, 6.12, 19.55], [5.96, 8.94, 20.46], [5.96, 2.36, 21.4], [5.96, 5.11, 22.36], [5.96, 7.96, 23.34], [1.49, 0.45, 3.06], [1.49, 7.05, 3.98], [1.49, 4.2, 4.97], [1.49, 1.41, 5.89], [1.49, 7.99, 6.86], [1.51, 5.19, 7.82], [1.5, 2.36, 8.76], [1.5, 8.96, 9.64], [1.5, 6.14, 10.77], [1.56, 3.3, 11.46], [1.49, 3.31, 13.94], [1.48, 6.18, 14.65], [1.49, 8.97, 15.78], [1.5, 2.37, 16.67], [1.5, 5.21, 17.62], [1.49, 8.0, 18.57], [1.49, 1.42, 19.54], [1.49, 4.21, 20.46], [1.49, 7.06, 21.45], [1.49, 0.45, 22.36], [4.47, 0.44, 3.06], [4.47, 7.05, 3.98], [4.47, 4.2, 4.96], [4.47, 1.41, 5.88], [4.47, 7.99, 6.85], [4.46, 5.19, 7.8], [4.49, 2.38, 8.82], [4.48, 8.95, 9.67], [4.46, 6.08, 10.82], [4.44, 0.48, 12.68], [4.44, 3.35, 13.68], [4.47, 6.17, 14.64], [4.48, 8.98, 15.75], [4.49, 2.38, 16.65], [4.46, 5.21, 17.62], [4.47, 8.0, 18.57], [4.47, 1.42, 19.54], [4.47, 4.21, 20.47], [4.47, 7.06, 21.45], [4.47, 0.45, 22.36], [7.45, 0.44, 3.06], [7.45, 7.05, 3.98], [7.45, 4.2, 4.97], [7.44, 1.42, 5.89], [7.44, 7.99, 6.86], [7.43, 5.18, 7.82], [7.41, 2.36, 8.75], [7.42, 8.97, 9.68], [7.44, 6.15, 10.76], [7.4, 3.35, 11.41], [7.47, 0.5, 12.7], [7.45, 3.37, 13.99], [7.45, 6.18, 14.64], [7.43, 8.98, 15.75], [7.42, 2.38, 16.67], [7.44, 5.21, 17.62], [7.45, 8.0, 18.57], [7.44, 1.42, 19.54], [7.45, 4.21, 20.46], [7.45, 7.06, 21.44], [7.44, 0.45, 22.36], [1.51, 0.74, 12.68]], "top_of_the_easiest_route_A": [[0.0, 4.36, 0.0], [0.0, 1.32, 1.29], [0.0, 1.32, 24.13], [2.98, 4.36, 0.0], [2.98, 1.32, 1.29], [2.98, 1.32, 24.13], [5.96, 4.36, 0.0], [5.96, 1.32, 1.29], [5.96, 1.32, 24.13], [1.49, 8.92, 0.0], [1.49, 6.07, 1.3], [1.49, 3.24, 1.94], [1.49, 3.24, 23.49], [1.49, 6.07, 24.12], [4.47, 8.92, 0.0], [4.47, 6.07, 1.3], [4.47, 3.24, 1.94], [4.47, 3.24, 23.49], [4.47, 6.07, 24.12], [7.45, 8.92, 0.0], [7.45, 6.07, 1.3], [7.45, 3.24, 1.94], [7.45, 3.24, 23.49], [7.45, 6.07, 24.12], [0.0, 7.96, 2.08], [-0.0, 5.09, 3.06], [-0.0, 2.34, 4.03], [-0.0, 8.91, 4.96], [-0.01, 6.08, 5.88], [-0.0, 3.27, 6.86], [-0.01, 0.45, 7.76], [-0.01, 7.03, 8.7], [0.03, 4.26, 9.7], [0.0, 1.42, 10.67], [0.0, 8.04, 11.44], [-0.02, 5.2, 12.75], [0.0, 8.15, 14.0], [-0.02, 1.49, 14.79], [0.0, 4.34, 15.76], [-0.0, 7.11, 16.74], [0.0, 0.52, 17.66], [0.0, 3.34, 18.56], [0.0, 6.14, 19.56], [0.0, 8.96, 20.47], [0.0, 2.37, 21.4], [0.0, 5.12, 22.36], [0.0, 7.97, 23.35], [2.98, 7.96, 2.08], [2.98, 5.09, 3.06], [2.98, 2.33, 4.01], [2.98, 8.91, 4.95], [2.98, 6.08, 5.87], [2.98, 3.26, 6.83], [2.98, 0.44, 7.75], [2.98, 7.01, 8.7], [2.98, 4.22, 9.56], [2.98, 1.29, 10.53], [2.98, 8.02, 11.42], [2.98, 5.46, 12.9], [2.98, 8.17, 14.01], [2.98, 1.57, 14.7], [2.98, 4.35, 15.72], [2.98, 7.13, 16.74], [2.98, 0.54, 17.63], [2.98, 3.34, 18.55], [2.98, 6.14, 19.56], [2.98, 8.97, 20.46], [2.98, 2.37, 21.4], [2.98, 5.12, 22.36], [2.98, 7.97, 23.34], [5.96, 7.96, 2.08], [5.96, 5.09, 3.06], [5.96, 2.34, 4.03], [5.96, 8.91, 4.96], [5.96, 6.08, 5.88], [5.96, 3.27, 6.86], [5.96, 0.45, 7.76], [5.96, 7.03, 8.7], [5.92, 4.26, 9.7], [5.95, 1.41, 10.67], [5.95, 8.04, 11.44], [5.98, 5.2, 12.75], [5.96, 8.15, 14.0], [5.98, 1.49, 14.79], [5.96, 4.34, 15.76], [5.96, 7.11, 16.74], [5.95, 0.52, 17.66], [5.95, 3.34, 18.56], [5.96, 6.14, 19.56], [5.96, 8.96, 20.47], [5.96, 2.37, 21.4], [5.96, 5.12, 22.36], [5.96, 7.97, 23.35], [1.49, 0.44, 3.06], [1.49, 7.04, 3.98], [1.49, 4.18, 4.96], [1.49, 1.39, 5.88], [1.49, 7.97, 6.85], [1.47, 5.17, 7.78], [1.46, 2.33, 8.78], [1.45, 8.89, 9.65], [1.51, 6.06, 10.78], [1.51, 0.56, 12.69], [1.34, 3.38, 13.85], [1.46, 6.25, 14.74], [1.5, 9.05, 15.75], [1.5, 2.42, 16.63], [1.51, 5.24, 17.63], [1.49, 8.04, 18.58], [1.49, 1.45, 19.54], [1.49, 4.23, 20.46], [1.49, 7.08, 21.45], [1.49, 0.46, 22.36], [4.47, 0.44, 3.06], [4.47, 7.04, 3.98], [4.47, 4.18, 4.96], [4.47, 1.39, 5.88], [4.47, 7.97, 6.85], [4.49, 5.17, 7.78], [4.49, 2.33, 8.78], [4.5, 8.89, 9.65], [4.45, 6.06, 10.78], [4.45, 0.56, 12.69], [4.62, 3.38, 13.85], [4.5, 6.25, 14.74], [4.46, 9.05, 15.75], [4.46, 2.42, 16.63], [4.45, 5.24, 17.63], [4.47, 8.04, 18.58], [4.47, 1.45, 19.54], [4.47, 4.23, 20.46], [4.47, 7.08, 21.45], [4.47, 0.46, 22.36], [7.45, 0.44, 3.06], [7.45, 7.04, 3.98], [7.45, 4.18, 4.97], [7.45, 1.39, 5.88], [7.45, 7.97, 6.86], [7.45, 5.14, 7.85], [7.44, 2.33, 8.79], [7.44, 8.99, 9.71], [7.44, 6.14, 10.75], [7.44, 3.36, 11.42], [7.45, 0.52, 12.69], [7.45, 3.42, 14.0], [7.45, 6.23, 14.64], [7.45, 9.01, 15.77], [7.45, 2.4, 16.68], [7.45, 5.25, 17.65], [7.45, 8.04, 18.59], [7.45, 1.45, 19.54], [7.45, 4.23, 20.46], [7.45, 7.08, 21.45], [7.45, 0.46, 22.36], [2.97, 3.27, 11.88]]}, "notes_on_the_results": {"doubts": ["For W in place of Al, with one Al vacancy, at the boundary: the final single point at its highest point along [001] is magnetic, which lowers it by 0.09 eV in r²SCAN, and it wasn't relaxed in that state.", "For W in place of Al, with one Al vacancy, in the perfect crystal: the final single point at its highest point in any direction is magnetic, which lowers it by 0.06 eV in r²SCAN, and it wasn't relaxed in that state."]}, "run_times": ["search for forms and paths on the learned potential PET-MAD (155 atoms): 1,596 s on 16 vCPUs (AMD EPYC).", "force constants on the learned potential PET-MAD, from which DFT's optimiser starts, 7 runs (155 atoms): 45 to 186 s each on 8 vCPUs (AMD EPYC, Intel Xeon).", "r²SCAN relaxations of forms, paths and saddles in the DFT code, 7 runs (155 atoms): 13 to 109 s each on one H100.", "search for forms and paths on the learned potential PET-MAD, 7 runs (127 to 155 atoms): 2 to 175 s each on 8 vCPUs (AMD EPYC, Intel Xeon).", "r²SCAN single point, with a search for lower electronic states, in the DFT code, 9 runs (127 to 155 atoms): 36 to 49 s each on one H100.", "PBEsol stresses of the perfect crystal, for its lattice, in the DFT code (2 atoms): 10 s on 16 vCPUs (AMD EPYC).", "PBEsol single point, with a search for lower electronic states, in the DFT code, 6 runs (127 to 155 atoms): 19 to 34 s each on one H100.", "RPBE stresses of the perfect crystal, for its lattice, in the DFT code (2 atoms): 8 s on 16 vCPUs (AMD EPYC).", "RPBE single point, with a search for lower electronic states, in the DFT code, 6 runs (127 to 155 atoms): 20 to 40 s each on one H100.", "r²SCAN single point, with a search for lower electronic states, in the DFT code (156 atoms): 38 s on one H200.", "PBEsol single point, with a search for lower electronic states, in the DFT code (156 atoms): 18 s on one H200.", "RPBE single point, with a search for lower electronic states, in the DFT code (156 atoms): 21 s on one H200.", "r²SCAN relaxations of forms, paths and saddles in the DFT code, 3 runs (127 atoms): 395 to 666 s each on 8 vCPUs (AMD EPYC 9755).", "r²SCAN single point, with a search for lower electronic states, in the DFT code (128 atoms): 207 s on 16 vCPUs (AMD EPYC).", "PBEsol single point, with a search for lower electronic states, in the DFT code (128 atoms): 87 s on 16 vCPUs (AMD EPYC).", "RPBE single point, with a search for lower electronic states, in the DFT code (128 atoms): 80 s on 16 vCPUs (AMD EPYC)."]}